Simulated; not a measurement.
{"material": "P6/mmm SrPd₅(0001) on P4/nmm Bi₂OS₂(001)", "family": "metals on semiconductors and insulators", "design": {"substrate": "Bi2OS2", "film": "SrPd5", "fit": 1}, "method": "One abrupt interface between two stoichiometric slabs in vacuum, at 0 K, with the film strained to the substrate. Indices are on the axes of each space group's standard setting. Each crystal was relaxed beforehand in r²SCAN+rVV10 in VASP. The learned potential PET-MAD ranked its faces and endings, and with D3 chose the arrangement, and but for magnetic metals and some other magnets set the film's thinning and inner displacements and each slab's far face, which DFT holds as they are. r²SCAN+rVV10 in our DFT code (PAW, 480 eV, dipole correction) relaxed up to 6 Å on each side of the interface, and the same atoms of each slab alone, for up to three pairs of endings. The values are those of the pair with the highest work of separation less the cost of its two cuts, which is the potential's less what the bare slabs gain in DFT. Band edges are those of the unstrained bulk crystals in HSE06, plus any spin–orbit shift, lined up by the atoms' potentials in each slab's middle, and followed to the interface along any field there. The spin–orbit shifts of Bi₂OS₂ are HSE06's own, on that build. They're how far the whole zone's edges move, against the mean potential, when the coupling is turned on.", "check_against_measurements": {"summary": "The barriers were compared with published measurements on 249 pairs, whatever face was measured and with a pair's two barriers related by its measured gap, and were 0.45 eV off for electrons and 0.53 for holes (root mean square), with the largest misses on wide gaps. Their differences between two substrates under one metal beat predicting none, though for electrons only narrowly without the gaps of over 5 eV, but those between two metals on one substrate didn't: they were 0.44 eV off against 0.38, though 70% of those measured at 0.2 eV or more had the right sign. The works were compared with those of 62 pairs, mostly from liquid drops on ceramics or glass and then raised by 28% (the median by which the solid metals' calculated surface energies exceed their liquids' measured surface tensions), and were 0.76 J/m² too high on average, most of all on nitrides, SiC and diamond, and their differences were worse than predicting none (1.04 against 0.54 J/m²). The dipole is unchecked. Where two metals' barriers were calculated to differ by 0.65 eV or more, the measured difference was typically a third of that, so a ranking of metals is the calculation's, and may not hold in real contacts. The 25 electron barriers that were calculated at 0.6 eV or less, with 1.5 eV or more for holes, were 0.5 eV too low on average. About a fifth of the library was added after this comparison: most of its magnets, ordered alloys and semimetals, every crystal of over 24 atoms, and those with Pr, Nd or a noble gas. Eleven electron barriers with those metals, seven of them Cr's, were then 0.77 eV off, or 0.43 without Cr on BN, which was 2.2 eV too low. Three more were stopped unfinished.", "properties": {"electron barrier": {"bar": "missed, with an error in a change of substrate of 0.63 eV, against a bar of 0.40 and 1.31 for predicting no change", "least_change_taken_as_resolved": "0.65 eV"}, "hole barrier": {"bar": "missed, with an error in a change of substrate of 0.80 eV, against a bar of 0.40 and 1.71 for predicting no change", "least_change_taken_as_resolved": "0.8 eV"}}, "failed": {"a barrier's change between two metals on one substrate": "an error of 0.44 eV, against a bar of 0.40 and 0.38 for predicting no change", "work of separation": "an error in a change of 1.04 J/m², against a bar of 0.45 and 0.54 for predicting no change"}}, "known_limit": "Against measurements of liquid metals on crystals with a gap, this method's works of separation did worse than predicting no change. They are those of ideal, clean faces, and can be many times the measured ones, above all on diamond, SiC and nitrides.", "warnings": ["Nothing tests how far the two crystals would react in time, or whether this interface could be grown. Other faces, endings or oxygen contents can give very different values."], "caution": "Some of these results are doubtful; see the notes after them.", "substrate": {"formula": "Bi2OS2", "space_group": "P4/nmm", "lattice_lengths_A": [3.951, 3.951, 13.92], "face": "(001)", "cells_in_the_ending": 1, "outer_planes_before_relaxing": "S, Bi at 0.4 Å, S at 2.9 Å", "on_the_relaxed_bare_face": "each element's outermost atom lies at a depth of 0.0 Å for S, 0.3 Å for Bi and 5.4 Å for O", "hse06_gap_eV": 0.66, "r2scan_rvv10_gap_without_spin_orbit_coupling_eV": 1.16, "spin_orbit_coupling_included": true, "bare_ionisation_energy_eV": 5.44, "bare_electron_affinity_eV": 4.77}, "film": {"formula": "SrPd5", "space_group": "P6/mmm", "lattice_lengths_A": [5.387, 5.387, 4.39], "face": "(0001)", "cells_in_the_ending": 1, "outer_planes_before_relaxing": "SrPd₂, Pd₃ at 2.2 Å", "on_the_relaxed_bare_face": "each element's outermost atom lies at a depth of 0.0 Å for Pd and 0.4 Å for Sr", "note": "The lattice lengths are the unstrained crystal's, and the bare levels the strained film's.", "bare_work_function_eV": 3.87}, "fit": "3 cells of SrPd₅(0001) on 5 of Bi₂OS₂(001), with [11-20] along [110], in 78.0 Å² and 154 atoms; the film is strained by +3.7% and −0.2% in the plane and −1.2% along its normal", "values": {"electron_barrier_eV": null, "hole_barrier_eV": null, "work_of_separation_J_per_m2": 1.61, "shortest_distance_across_A": 2.32, "interface_dipole_eV": null}, "standard_errors": {"work_of_separation_J_per_m2": 0.02, "electron_barrier_eV": null, "hole_barrier_eV": null, "interface_dipole_eV": null}, "definitions": {"electron_barrier_eV": "The substrate's conduction edge less the Fermi level.", "hole_barrier_eV": "The Fermi level less the substrate's valence edge.", "work_of_separation_J_per_m2": "The energy to part the interface into two relaxed slabs, with the film still strained.", "shortest_distance_across_A": "The shortest distance between an atom of the substrate and one of the film.", "interface_dipole_eV": "How far joining raises the film's levels against the substrate's, from where a common vacuum level puts them.", "standard_errors": "Rough allowances for tied endings, a field in a slab, charge in r²SCAN's bands or a semimetal's gap on the k-mesh. They aren't statistical, and leave out the method's own error."}, "search": ["the learned potential PET-MAD, with D3's dispersion, relaxed 32 placings of 2 pairs of endings, and has a work of separation of 1.72 J/m² for this one", "Bi₂OS₂ ends, before relaxing and in one cell of its face, in S, Bi at 0.4 Å, S at 2.9 Å", "SrPd₅ ends, before relaxing and in one cell of its face, in SrPd₂, Pd₃ at 2.2 Å"], "other_endings": null, "bonding": "shortest distance across 2.32 Å (Pd–S, the film's atom first); contacts within 1.17 times their covalent radii and 0.7 Å of both atoms' shortest: Pd–S 7.7 per nm² at 2.32–2.37 Å, Pd–Bi 5.1 per nm² at 2.75–2.95 Å, Sr–S 3.8 per nm² at 2.88–3.06 Å", "structure": {"cell_A": [[3.951, 3.951, 0.0], [-11.852, 7.902, 0.0], [0.0, 0.0, 51.2]], "symbols": "S Bi S Bi O O Bi S Bi S S Bi S Bi O O Bi S Bi S S Bi S Bi O O Bi S Bi S S Bi S Bi O O Bi S Bi S S Bi S Bi O O Bi S Bi S S Bi S Bi O O Bi S Bi S S Bi S Bi O O Bi S Bi S S Bi S Bi O O Bi S Bi S S Bi S Bi O O Bi S Bi S S Bi S Bi O O Bi S Bi S Pd Pd Pd Sr Pd Pd Pd Pd Pd Sr Pd Pd Pd Pd Pd Sr Pd Pd Pd Pd Pd Sr Pd Pd Pd Pd Pd Sr Pd Pd Pd Pd Pd Sr Pd Pd Pd Pd Pd Sr Pd Pd Pd Pd Pd Sr Pd Pd Pd Pd Pd Sr Pd Pd", "substrate_atoms": 100, "positions_from_the_learned_potential_A": [[-7.9, 9.88, 6.7], [-5.93, 7.9, 7.04], [-5.93, 7.9, 9.52], [-7.9, 9.88, 10.86], [-7.9, 7.9, 12.11], [-5.93, 9.88, 12.11], [-5.93, 7.9, 13.37], [-7.9, 9.88, 14.72], [-7.9, 9.88, 17.22], [-5.93, 7.9, 17.58], [-7.9, 9.88, 20.56], [-5.93, 7.9, 20.92], [-5.93, 7.9, 23.43], [-7.9, 9.88, 24.78], [-7.9, 7.9, 26.03], [-5.93, 9.88, 26.03], [-5.93, 7.9, 27.29], [-7.92, 9.89, 28.83], [-6.17, 10.08, 30.9], [-4.23, 8.01, 32.02], [-3.95, 5.93, 6.7], [-1.98, 3.95, 7.04], [-1.97, 3.95, 9.52], [-3.95, 5.93, 10.86], [-3.95, 3.95, 12.11], [-1.98, 5.93, 12.11], [-1.98, 3.95, 13.37], [-3.95, 5.93, 14.72], [-3.95, 5.93, 17.22], [-1.98, 3.95, 17.58], [-3.95, 5.93, 20.56], [-1.98, 3.95, 20.92], [-1.98, 3.95, 23.43], [-3.95, 5.93, 24.78], [-3.95, 3.95, 26.03], [-1.98, 5.93, 26.03], [-1.98, 3.95, 27.29], [-4.09, 6.01, 28.85], [-2.57, 5.53, 31.19], [0.07, 3.93, 32.05], [-7.9, 5.93, 6.7], [-1.98, 7.9, 7.04], [-5.93, 3.95, 9.52], [-7.9, 5.93, 10.86], [-3.95, 7.9, 12.11], [-5.93, 5.93, 12.11], [-1.98, 7.9, 13.37], [-7.9, 5.93, 14.72], [-7.9, 5.93, 17.22], [-1.98, 7.9, 17.58], [-7.9, 5.93, 20.56], [-1.98, 7.9, 20.92], [-1.98, 7.9, 23.43], [-7.9, 5.93, 24.78], [-3.95, 7.9, 26.03], [-5.93, 5.93, 26.03], [-1.98, 7.9, 27.29], [-8.03, 5.94, 28.87], [-6.25, 5.96, 30.94], [-4.76, 3.54, 31.39], [0.0, 1.98, 6.7], [-9.89, 7.9, 7.04], [-9.88, 7.9, 9.52], [-0.0, 1.98, 10.86], [0.0, 0.0, 12.11], [1.98, 1.98, 12.11], [-9.88, 7.9, 13.37], [-0.0, 1.98, 14.72], [-0.0, 1.98, 17.22], [-9.88, 7.9, 17.58], [-0.0, 1.98, 20.56], [-9.88, 7.9, 20.92], [-9.88, 7.9, 23.43], [-0.0, 1.98, 24.78], [0.0, 0.0, 26.03], [1.98, 1.98, 26.03], [-9.88, 7.9, 27.29], [0.09, 2.0, 28.79], [1.83, 2.06, 30.73], [-7.95, 8.08, 31.88], [0.0, 5.93, 6.7], [1.97, 3.95, 7.04], [1.98, 3.95, 9.52], [-0.0, 5.93, 10.86], [-0.0, 3.95, 12.11], [-1.98, 1.98, 12.11], [1.98, 3.95, 13.37], [-0.0, 5.93, 14.72], [-0.0, 5.93, 17.22], [1.98, 3.95, 17.58], [-0.0, 5.93, 20.56], [1.98, 3.95, 20.92], [1.98, 3.95, 23.43], [-0.0, 5.93, 24.78], [-0.0, 3.95, 26.03], [-1.98, 1.98, 26.03], [1.98, 3.95, 27.29], [0.13, 5.81, 28.63], [-2.52, 2.09, 30.9], [-0.05, 0.15, 31.82], [-6.79, 11.07, 44.47], [-8.11, 6.46, 44.5], [-8.76, 9.09, 44.47], [0.46, 1.85, 42.43], [-9.19, 7.55, 42.32], [-8.33, 10.64, 42.32], [-6.79, 11.06, 40.19], [-8.11, 6.45, 40.18], [-8.76, 9.09, 40.19], [0.44, 1.85, 38.21], [-9.2, 7.57, 38.04], [-8.34, 10.61, 38.04], [-6.78, 11.06, 35.91], [-8.11, 6.45, 35.89], [-8.77, 9.1, 35.87], [0.46, 1.85, 34.25], [-9.33, 7.47, 33.66], [-8.3, 10.57, 33.64], [-5.47, 5.8, 44.47], [-2.84, 5.14, 44.5], [-3.49, 7.78, 44.47], [-6.13, 8.44, 42.43], [-3.93, 6.24, 42.32], [-7.01, 5.37, 42.32], [-5.47, 5.79, 40.19], [-2.84, 5.14, 40.18], [-3.49, 7.77, 40.19], [-6.11, 8.44, 38.21], [-3.94, 6.21, 38.02], [-6.98, 5.36, 38.03], [-5.48, 5.8, 35.82], [-2.86, 5.11, 35.81], [-3.49, 7.76, 35.89], [-6.17, 8.38, 34.28], [-3.84, 6.23, 33.53], [-7.07, 5.34, 33.65], [-0.21, 4.49, 44.47], [2.43, 3.83, 44.5], [-2.18, 2.51, 44.47], [-0.86, 7.12, 42.43], [1.34, 4.92, 42.32], [-1.74, 4.05, 42.32], [-0.2, 4.48, 40.19], [2.43, 3.82, 40.18], [-2.18, 2.5, 40.19], [-0.86, 7.11, 38.19], [1.33, 4.92, 38.03], [-1.75, 4.07, 38.02], [-0.21, 4.5, 35.89], [2.45, 3.84, 35.88], [-2.15, 2.52, 35.87], [-0.86, 7.13, 34.23], [1.35, 5.0, 33.67], [-1.75, 4.07, 33.57]], "relaxed_positions_A": [[-7.9, 9.88, 6.7], [-5.93, 7.9, 7.04], [-5.93, 7.9, 9.52], [-7.9, 9.88, 10.86], [-7.9, 7.9, 12.11], [-5.93, 9.88, 12.11], [-5.93, 7.9, 13.37], [-7.9, 9.88, 14.72], [-7.9, 9.88, 17.22], [-5.93, 7.9, 17.58], [-7.9, 9.88, 20.56], [-5.93, 7.9, 20.92], [-5.93, 7.9, 23.43], [-7.9, 9.88, 24.78], [-7.9, 7.9, 26.03], [-5.93, 9.88, 26.03], [-5.93, 7.9, 27.29], [-7.96, 9.89, 28.81], [-6.32, 10.14, 31.01], [-4.28, 7.99, 32.0], [-3.95, 5.93, 6.7], [-1.98, 3.95, 7.04], [-1.97, 3.95, 9.52], [-3.95, 5.93, 10.86], [-3.95, 3.95, 12.11], [-1.98, 5.93, 12.11], [-1.98, 3.95, 13.37], [-3.95, 5.93, 14.72], [-3.95, 5.93, 17.22], [-1.98, 3.95, 17.58], [-3.95, 5.93, 20.56], [-1.98, 3.95, 20.92], [-1.98, 3.95, 23.43], [-3.95, 5.93, 24.78], [-3.95, 3.95, 26.03], [-1.98, 5.93, 26.03], [-1.98, 3.95, 27.29], [-4.01, 5.99, 28.82], [-2.62, 5.5, 31.17], [0.04, 3.92, 32.04], [-7.9, 5.93, 6.7], [-1.98, 7.9, 7.04], [-5.93, 3.95, 9.52], [-7.9, 5.93, 10.86], [-3.95, 7.9, 12.11], [-5.93, 5.93, 12.11], [-1.98, 7.9, 13.37], [-7.9, 5.93, 14.72], [-7.9, 5.93, 17.22], [-1.98, 7.9, 17.58], [-7.9, 5.93, 20.56], [-1.98, 7.9, 20.92], [-1.98, 7.9, 23.43], [-7.9, 5.93, 24.78], [-3.95, 7.9, 26.03], [-5.93, 5.93, 26.03], [-1.98, 7.9, 27.29], [-7.97, 5.91, 28.85], [-6.37, 5.98, 30.98], [-4.8, 3.53, 31.42], [0.0, 1.98, 6.7], [-9.89, 7.9, 7.04], [-9.88, 7.9, 9.52], [0.0, 1.98, 10.86], [0.0, 0.0, 12.11], [1.98, 1.98, 12.11], [-9.88, 7.9, 13.37], [0.0, 1.98, 14.72], [0.0, 1.98, 17.22], [-9.88, 7.9, 17.58], [0.0, 1.98, 20.56], [-9.88, 7.9, 20.92], [-9.88, 7.9, 23.43], [0.0, 1.98, 24.78], [0.0, 0.0, 26.03], [1.98, 1.98, 26.03], [-9.88, 7.9, 27.29], [0.08, 2.0, 28.72], [1.73, 2.08, 30.68], [-8.01, 8.07, 31.84], [0.0, 5.93, 6.7], [1.97, 3.95, 7.04], [1.98, 3.95, 9.52], [0.0, 5.93, 10.86], [0.0, 3.95, 12.11], [-1.98, 1.98, 12.11], [1.98, 3.95, 13.37], [0.0, 5.93, 14.72], [0.0, 5.93, 17.22], [1.98, 3.95, 17.58], [0.0, 5.93, 20.56], [1.98, 3.95, 20.92], [1.98, 3.95, 23.43], [0.0, 5.93, 24.78], [0.0, 3.95, 26.03], [-1.98, 1.98, 26.03], [1.98, 3.95, 27.29], [0.13, 5.81, 28.64], [-2.56, 2.11, 30.94], [-0.17, 0.19, 31.78], [-6.78, 11.08, 44.53], [-8.1, 6.47, 44.56], [-8.75, 9.1, 44.53], [0.47, 1.86, 42.49], [-9.18, 7.56, 42.38], [-8.32, 10.64, 42.38], [-6.78, 11.07, 40.25], [-8.1, 6.46, 40.24], [-8.75, 9.1, 40.25], [0.44, 1.85, 38.23], [-9.17, 7.59, 38.09], [-8.35, 10.59, 38.09], [-6.77, 11.07, 35.98], [-8.1, 6.45, 35.95], [-8.75, 9.11, 35.88], [0.51, 1.88, 34.27], [-9.28, 7.46, 33.7], [-8.21, 10.73, 33.69], [-5.46, 5.81, 44.53], [-2.83, 5.15, 44.56], [-3.48, 7.78, 44.53], [-6.12, 8.44, 42.49], [-3.92, 6.24, 42.38], [-7.0, 5.38, 42.38], [-5.46, 5.8, 40.25], [-2.83, 5.14, 40.24], [-3.48, 7.78, 40.25], [-6.1, 8.44, 38.23], [-3.92, 6.21, 38.06], [-6.97, 5.37, 38.08], [-5.47, 5.8, 35.85], [-2.86, 5.13, 35.84], [-3.5, 7.76, 35.94], [-6.18, 8.38, 34.3], [-3.81, 6.24, 33.54], [-7.11, 5.3, 33.67], [-0.2, 4.49, 44.53], [2.44, 3.83, 44.56], [-2.17, 2.51, 44.53], [-0.85, 7.13, 42.49], [1.35, 4.92, 42.38], [-1.73, 4.06, 42.38], [-0.19, 4.48, 40.25], [2.44, 3.83, 40.24], [-2.17, 2.51, 40.25], [-0.85, 7.12, 38.24], [1.33, 4.93, 38.08], [-1.74, 4.09, 38.07], [-0.2, 4.51, 35.92], [2.46, 3.86, 35.92], [-2.15, 2.53, 35.9], [-0.86, 7.13, 34.29], [1.35, 5.01, 33.67], [-1.74, 4.06, 33.59]], "largest_force_eV_per_A": 0.054}, "notes_on_the_results": {"warnings": ["The joined cell has rearranged, moving an atom of S in Bi₂OS₂ by 2.1 Å, and another search could end elsewhere.", "The comparison with measurements had no search of the whole zone, and took every spin–orbit shift from r²SCAN, so it doesn't test how the edges of Bi₂OS₂ are found here.", "Another pair of endings ties with the first, in this ranking or in the potential's alone, so its values could have come first."], "why_null": "Values of electron_barrier_eV, hole_barrier_eV, interface_dipole_eV and other_endings that aren't known to be sound are left out."}, "run_times": ["structure search with the learned potential PET-MAD and D3 (154 atoms): 246 s on 16 vCPUs (AMD EPYC).", "r²SCAN+rVV10 potentials and edges of a bulk crystal in our DFT code (10 atoms): 5 s on 16 vCPUs (AMD EPYC).", "HSE06 band edges of a bulk crystal in our DFT code (10 atoms): 9 s on 16 vCPUs (AMD EPYC).", "r²SCAN+rVV10 relaxation of a slab in our DFT code, 5 runs (54 to 154 atoms): 91 to 1,634 s each on 16 vCPUs (Intel Xeon).", "r²SCAN+rVV10 single point of a slab in our DFT code, 5 runs (54 to 154 atoms): 52 to 796 s each on 16 vCPUs (AMD EPYC, Intel Xeon).", "HSE06 band edges of Bi₂OS₂, at listed points and over the zone, in our DFT code (10 atoms): 23 s on 16 vCPUs (Intel Xeon).", "HSE06 band edges of Bi₂OS₂ over the zone, without and with spin–orbit coupling, each started from r²SCAN, in our DFT code (10 atoms): 63 s on 16 vCPUs (Intel Xeon)."]}